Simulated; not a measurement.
{"material": "P4/nmm AgLaOS(001) on Fm-3m YN(100)", "family": "junctions of semiconductors and insulators", "design": {"substrate": "YN", "film": "AgLaOS", "fit": 1}, "method": "One abrupt interface between two stoichiometric slabs in vacuum, at 0 K, with the film strained to the substrate. Indices are on the axes of each space group's standard setting. Each crystal was relaxed beforehand in r²SCAN+rVV10 in VASP. The learned potential PET-MAD ranked its faces and endings, and with D3 chose the arrangement, and but for magnetic metals and some other magnets set the film's thinning and inner displacements and each slab's far face, which DFT holds as they are. r²SCAN+rVV10 in our DFT code (PAW, 480 eV, dipole correction) relaxed up to 6 Å on each side of the interface, and the same atoms of each slab alone, for up to three pairs of endings. The values are those of the pair with the highest work of separation less the cost of its two cuts, which is the potential's less what the bare slabs gain in DFT. Band edges are those of the unstrained bulk crystals in HSE06, plus any spin–orbit shift from r²SCAN in VASP, lined up by the atoms' potentials in each slab's middle, and followed to the interface along any field there.", "check_against_measurements": {"summary": "The valence offsets were compared with published measurements on 103 pairs, whatever face was measured, and the conduction offsets on 40, many of them derived from measured gaps. They were 0.91 and 0.93 eV off (root mean square). Half of the valence offsets were within 0.38 eV, but 19 missed by over 1 eV, and the worst by 3.9 eV. Sorted afterwards, those with a face that is said to be made neutral by a partly filled plane, or with a warning of a field, did no better than predicting no change, and those with a gap of over 6 eV were about 1.2 eV off. The work and the dipole are unchecked. About a fifth of the library was added after this comparison: most of its magnets, ordered alloys and semimetals, every crystal of over 24 atoms, and those with Pr, Nd or a noble gas.", "properties": {"valence offset": {"bar": "missed, with a mean error in a change of 0.92 eV, against a bar of 0.35 and 1.76 for predicting no change", "least_change_taken_as_resolved": "0.95 eV"}, "conduction offset": {"bar": "missed, with a mean error in a change of 0.70 eV, against a bar of 0.35 and 1.42 for predicting no change", "least_change_taken_as_resolved": "0.95 eV"}}}, "known_limit": "Our DFT code often warns that a k-mesh, which is shifted off Γ, lacks the crystal's symmetry. For 107 bulk crystals with that warning, the HSE06 gaps were within 0.1 eV of VASP's. Its effect on the slabs is untested.", "warnings": ["Nothing tests how far the two crystals would react in time, or whether this interface could be grown. Other faces, endings or oxygen contents can give very different values."], "caution": "Some of these results are doubtful; see the notes after them.", "substrate": {"formula": "YN", "space_group": "Fm-3m", "lattice_lengths_A": [4.887, 4.887, 4.887], "face": "(100)", "cells_in_the_ending": 1, "outer_planes_before_relaxing": "YN, YN at 2.4 Å", "on_the_relaxed_bare_face": "each element's outermost atom lies at a depth of 0.0 Å for Y and 0.0 Å for N", "hse06_gap_eV": 1.06, "r2scan_rvv10_gap_without_spin_orbit_coupling_eV": 0.55, "spin_orbit_coupling_included": true, "bare_ionisation_energy_eV": 3.99, "bare_electron_affinity_eV": 2.92}, "film": {"formula": "AgLaOS", "space_group": "P4/nmm", "lattice_lengths_A": [4.052, 4.052, 9.009], "face": "(001)", "cells_in_the_ending": 1, "outer_planes_before_relaxing": "Ag, S at 1.7 Å (the cut goes through a plane of Ag₂, and leaves it partly filled, with Ag)", "on_the_relaxed_bare_face": "each element's outermost atom lies at a depth of 0.0 Å for Ag, 0.4 Å for S, 2.9 Å for La and 4.2 Å for O", "note": "The lattice lengths are the unstrained crystal's, and the bare levels the strained film's.", "hse06_gap_eV": 2.39, "r2scan_rvv10_gap_without_spin_orbit_coupling_eV": 1.77, "spin_orbit_coupling_included": true, "bare_ionisation_energy_eV": 5.62, "bare_electron_affinity_eV": 3.23}, "fit": "4 cells of AgLaOS(001) on 5 of YN(100), with [010] along [01-3], in 59.7 Å² and 164 atoms; the film is strained by −4.7% and −4.7% in the plane and +5.3% along its normal", "values": {"valence_offset_eV": -0.58, "conduction_offset_eV": 0.75, "work_of_separation_J_per_m2": 1.68, "shortest_distance_across_A": 2.18, "interface_dipole_eV": 1.05, "alignment": "straddling (type I), with the lower conduction edge in YN and the higher valence edge in YN"}, "standard_errors": {}, "definitions": {"valence_offset_eV": "The film's valence edge less the substrate's.", "conduction_offset_eV": "The film's conduction edge less the substrate's.", "work_of_separation_J_per_m2": "The energy to part the interface into two relaxed slabs, with the film still strained.", "shortest_distance_across_A": "The shortest distance between an atom of the substrate and one of the film.", "interface_dipole_eV": "How far joining raises the film's levels against the substrate's, from where a common vacuum level puts them."}, "search": ["the learned potential PET-MAD, with D3's dispersion, relaxed 32 placings, and has a work of separation of 1.70 J/m² for this one", "YN ends, before relaxing and in one cell of its face, in YN, YN at 2.4 Å", "AgLaOS ends, before relaxing and in one cell of its face, in Ag, S at 1.7 Å (the cut goes through a plane of Ag₂, and leaves it partly filled, with Ag)"], "other_endings": [], "bonding": "shortest distance across 2.18 Å (Ag–N, the film's atom first); contacts within 1.17 times their covalent radii and 0.7 Å of both atoms' shortest: Ag–N 6.7 per nm² at 2.18–2.36 Å, S–Y 3.4 per nm² at 2.90–2.99 Å", "structure": {"cell_A": [[3.455, 6.911, 0.0], [-6.911, 3.455, 0.0], [0.0, 0.0, 56.0]], "symbols": "Y N Y N Y N Y N Y N Y N Y N Y N Y N Y N Y N Y N Y N Y N Y N Y N Y N Y N Y N Y N Y N Y N Y N Y N Y N Y N Y N Y N Y N Y N Y N Y N Y N Y N Y N Y N Y N Y N Y N Y N Y N Y N Y N Y N Y N Y N Y N Y N Y N Y N Ag S La O O La S Ag Ag S La O O La S Ag Ag S La O O La S Ag Ag S La O O La S Ag Ag S La O O La S Ag Ag S La O O La S Ag Ag S La O O La S Ag Ag S La O O La S Ag", "substrate_atoms": 100, "positions_from_the_learned_potential_A": [[-1.73, 5.18, 6.85], [-0.0, 6.91, 6.89], [-3.45, 3.46, 9.24], [-1.73, 5.18, 9.22], [-1.73, 5.18, 11.69], [-0.0, 3.46, 11.69], [-0.0, 6.91, 14.13], [-1.73, 5.18, 14.13], [-1.73, 5.18, 16.58], [-3.46, 6.91, 16.58], [-3.46, 3.46, 19.02], [-1.73, 5.18, 19.02], [-1.73, 5.18, 21.46], [-0.0, 3.46, 21.46], [-3.46, 3.46, 23.9], [-1.73, 5.18, 23.9], [-1.71, 5.19, 26.36], [-3.46, 6.91, 26.38], [-3.45, 3.46, 28.71], [-1.75, 5.19, 28.68], [-1.73, 8.64, 6.85], [-3.46, 3.45, 6.89], [-3.45, 6.91, 9.24], [-1.73, 8.64, 9.22], [-1.73, 8.64, 11.69], [-0.0, 6.91, 11.69], [-3.46, 3.46, 14.13], [-1.73, 8.64, 14.13], [-1.73, 8.64, 16.58], [-3.46, 10.37, 16.58], [-3.46, 6.91, 19.02], [-1.73, 8.64, 19.02], [-1.73, 8.64, 21.46], [-0.0, 6.91, 21.46], [-3.46, 6.91, 23.9], [-1.73, 8.64, 23.9], [-1.72, 8.62, 26.36], [-6.91, 3.46, 26.39], [-3.5, 6.93, 28.77], [-1.73, 8.63, 28.67], [-5.18, 5.18, 6.85], [-3.46, 6.91, 6.89], [-6.91, 3.46, 9.24], [-5.19, 5.18, 9.22], [-5.18, 5.18, 11.69], [-3.46, 3.46, 11.69], [-3.46, 6.91, 14.13], [-5.18, 5.18, 14.13], [-5.18, 5.18, 16.58], [-0.0, 3.46, 16.58], [0.0, 0.0, 19.02], [-5.18, 5.18, 19.02], [-5.18, 5.18, 21.46], [-3.46, 3.46, 21.46], [0.0, 0.0, 23.9], [-5.18, 5.18, 23.9], [-5.2, 5.19, 26.36], [-0.01, 3.46, 26.36], [-3.47, 10.34, 28.76], [-5.2, 5.19, 28.69], [1.73, 5.18, 6.85], [3.45, 6.91, 6.89], [0.0, 3.46, 9.24], [1.72, 5.18, 9.22], [1.73, 5.18, 11.69], [-3.46, 6.91, 11.69], [-3.46, 10.37, 14.13], [1.73, 5.18, 14.13], [1.73, 5.18, 16.58], [-0.0, 6.91, 16.58], [-0.0, 3.46, 19.02], [1.73, 5.18, 19.02], [1.73, 5.18, 21.46], [-3.46, 6.91, 21.46], [-0.0, 3.46, 23.9], [1.73, 5.18, 23.9], [1.72, 5.18, 26.35], [-0.0, 6.91, 26.36], [-0.0, 3.49, 28.87], [1.74, 5.17, 28.65], [-1.73, 1.73, 6.85], [-0.0, 3.45, 6.89], [0.0, 6.91, 9.24], [-1.73, 1.73, 9.22], [-1.73, 1.73, 11.69], [3.46, 6.91, 11.69], [-0.0, 3.46, 14.13], [-1.73, 1.73, 14.13], [-1.73, 1.73, 16.58], [-3.46, 3.46, 16.58], [-0.0, 6.91, 19.02], [-1.73, 1.73, 19.02], [-1.73, 1.73, 21.46], [3.46, 6.91, 21.46], [-0.0, 6.91, 23.9], [-1.73, 1.73, 23.9], [-1.71, 1.73, 26.36], [-3.46, 3.46, 26.4], [0.06, 6.88, 28.82], [-1.72, 1.73, 28.67], [-0.43, 0.41, 49.15], [0.42, 2.15, 47.76], [-5.63, 3.01, 46.1], [-0.45, 0.42, 44.81], [-4.76, 4.74, 44.8], [0.42, 2.14, 43.49], [-5.63, 3.01, 41.88], [-0.44, 0.42, 40.05], [-4.76, 4.74, 40.05], [0.42, 2.15, 38.22], [-5.63, 3.01, 36.63], [-0.47, 0.41, 35.31], [-4.72, 4.73, 35.35], [0.46, 2.12, 34.06], [-5.74, 3.2, 32.49], [-5.22, 5.09, 30.92], [1.3, 3.87, 49.15], [2.15, 5.6, 47.76], [-3.9, 6.47, 46.1], [1.28, 3.87, 44.81], [-3.03, 8.19, 44.8], [2.15, 5.6, 43.49], [-3.9, 6.46, 41.88], [1.28, 3.88, 40.05], [-3.04, 8.2, 40.05], [2.15, 5.6, 38.22], [-3.9, 6.47, 36.63], [1.29, 3.89, 35.3], [-3.06, 8.21, 35.33], [2.14, 5.59, 33.96], [-3.65, 6.54, 32.28], [-1.58, 8.47, 30.88], [-3.89, 2.14, 49.15], [-3.04, 3.88, 47.76], [-2.17, 1.28, 46.1], [-3.9, 2.15, 44.81], [-1.31, 3.01, 44.8], [-3.04, 3.87, 43.49], [-2.17, 1.28, 41.88], [-3.9, 2.15, 40.05], [-1.31, 3.01, 40.05], [-3.03, 3.87, 38.22], [-2.17, 1.28, 36.63], [-3.88, 2.16, 35.3], [-1.32, 3.01, 35.28], [-3.04, 3.89, 33.98], [-0.38, 3.65, 31.79], [-1.92, 5.43, 30.94], [-2.16, 5.6, 49.15], [-1.31, 7.33, 47.76], [-0.45, 4.74, 46.1], [-2.17, 5.6, 44.81], [0.42, 6.46, 44.8], [-1.31, 7.33, 43.49], [-0.44, 4.74, 41.88], [-2.17, 5.6, 40.05], [0.42, 6.47, 40.05], [-1.3, 7.33, 38.22], [-0.44, 4.74, 36.63], [-2.17, 5.59, 35.3], [0.42, 6.46, 35.27], [-1.35, 7.36, 34.04], [0.38, 6.92, 31.7], [-1.65, 1.79, 31.02]], "relaxed_positions_A": [[-1.73, 5.18, 6.85], [-0.0, 6.91, 6.89], [-3.45, 3.46, 9.24], [-1.73, 5.18, 9.22], [-1.73, 5.18, 11.69], [0.0, 3.46, 11.69], [0.0, 6.91, 14.13], [-1.73, 5.18, 14.13], [-1.73, 5.18, 16.58], [-3.46, 6.91, 16.58], [-3.46, 3.46, 19.02], [-1.73, 5.18, 19.02], [-1.73, 5.18, 21.46], [0.0, 3.46, 21.46], [-3.46, 3.46, 23.9], [-1.73, 5.18, 23.9], [-1.71, 5.19, 26.35], [-3.46, 6.91, 26.36], [-3.44, 3.46, 28.7], [-1.75, 5.19, 28.67], [-1.73, 8.64, 6.85], [-3.46, 3.45, 6.89], [-3.45, 6.91, 9.24], [-1.73, 8.64, 9.22], [-1.73, 8.64, 11.69], [0.0, 6.91, 11.69], [-3.46, 3.46, 14.13], [-1.73, 8.64, 14.13], [-1.73, 8.64, 16.58], [-3.46, 10.37, 16.58], [-3.46, 6.91, 19.02], [-1.73, 8.64, 19.02], [-1.73, 8.64, 21.46], [0.0, 6.91, 21.46], [-3.46, 6.91, 23.9], [-1.73, 8.64, 23.9], [-1.72, 8.62, 26.34], [-6.9, 3.46, 26.37], [-3.5, 6.94, 28.75], [-1.72, 8.62, 28.65], [-5.18, 5.18, 6.85], [-3.46, 6.91, 6.89], [-6.91, 3.46, 9.24], [-5.19, 5.18, 9.22], [-5.18, 5.18, 11.69], [-3.46, 3.46, 11.69], [-3.46, 6.91, 14.13], [-5.18, 5.18, 14.13], [-5.18, 5.18, 16.58], [0.0, 3.46, 16.58], [0.0, 0.0, 19.02], [-5.18, 5.18, 19.02], [-5.18, 5.18, 21.46], [-3.46, 3.46, 21.46], [0.0, 0.0, 23.9], [-5.18, 5.18, 23.9], [-5.2, 5.2, 26.35], [-0.0, 3.46, 26.35], [-3.47, 10.33, 28.75], [-5.2, 5.18, 28.69], [1.73, 5.18, 6.85], [3.45, 6.91, 6.89], [0.0, 3.46, 9.24], [1.72, 5.18, 9.22], [1.73, 5.18, 11.69], [-3.46, 6.91, 11.69], [-3.46, 10.37, 14.13], [1.73, 5.18, 14.13], [1.73, 5.18, 16.58], [0.0, 6.91, 16.58], [0.0, 3.46, 19.02], [1.73, 5.18, 19.02], [1.73, 5.18, 21.46], [-3.46, 6.91, 21.46], [0.0, 3.46, 23.9], [1.73, 5.18, 23.9], [1.71, 5.18, 26.34], [0.0, 6.91, 26.34], [-0.01, 3.49, 28.88], [1.75, 5.18, 28.64], [-1.73, 1.73, 6.85], [-0.0, 3.45, 6.89], [0.0, 6.91, 9.24], [-1.73, 1.73, 9.22], [-1.73, 1.73, 11.69], [3.46, 6.91, 11.69], [0.0, 3.46, 14.13], [-1.73, 1.73, 14.13], [-1.73, 1.73, 16.58], [-3.46, 3.46, 16.58], [0.0, 6.91, 19.02], [-1.73, 1.73, 19.02], [-1.73, 1.73, 21.46], [3.46, 6.91, 21.46], [0.0, 6.91, 23.9], [-1.73, 1.73, 23.9], [-1.71, 1.73, 26.35], [-3.46, 3.46, 26.38], [0.06, 6.89, 28.82], [-1.72, 1.74, 28.67], [-0.42, 0.41, 49.19], [0.43, 2.15, 47.8], [-5.62, 3.01, 46.14], [-0.43, 0.42, 44.85], [-4.75, 4.73, 44.84], [0.43, 2.14, 43.53], [-5.61, 3.01, 41.93], [-0.43, 0.42, 40.09], [-4.75, 4.74, 40.09], [0.44, 2.14, 38.26], [-5.61, 3.01, 36.67], [-0.46, 0.4, 35.35], [-4.72, 4.73, 35.41], [0.48, 2.12, 34.09], [-5.7, 3.16, 32.57], [-5.18, 4.99, 30.89], [1.31, 3.87, 49.19], [2.16, 5.6, 47.8], [-3.89, 6.46, 46.14], [1.29, 3.87, 44.85], [-3.02, 8.19, 44.84], [2.16, 5.6, 43.53], [-3.89, 6.46, 41.93], [1.3, 3.87, 40.09], [-3.02, 8.19, 40.09], [2.16, 5.6, 38.26], [-3.89, 6.46, 36.67], [1.3, 3.88, 35.35], [-3.05, 8.21, 35.39], [2.15, 5.59, 34.0], [-3.71, 6.49, 32.37], [-1.58, 8.56, 30.82], [-3.88, 2.14, 49.19], [-3.02, 3.87, 47.8], [-2.16, 1.28, 46.14], [-3.89, 2.14, 44.85], [-1.29, 3.01, 44.84], [-3.02, 3.87, 43.53], [-2.16, 1.28, 41.93], [-3.89, 2.15, 40.09], [-1.3, 3.01, 40.09], [-3.02, 3.87, 38.26], [-2.16, 1.28, 36.67], [-3.87, 2.15, 35.35], [-1.3, 3.01, 35.33], [-3.02, 3.89, 34.02], [-0.47, 3.66, 31.83], [-1.98, 5.46, 30.91], [-2.15, 5.6, 49.19], [-1.3, 7.33, 47.8], [-0.43, 4.74, 46.14], [-2.16, 5.6, 44.85], [0.43, 6.46, 44.84], [-1.3, 7.33, 43.53], [-0.43, 4.73, 41.93], [-2.16, 5.6, 40.09], [0.43, 6.47, 40.09], [-1.29, 7.33, 38.26], [-0.43, 4.74, 36.67], [-2.15, 5.59, 35.35], [0.43, 6.46, 35.31], [-1.34, 7.36, 34.07], [0.35, 6.88, 31.7], [-1.73, 1.8, 31.03]], "largest_force_eV_per_A": 0.021}, "notes_on_the_results": {"warnings": ["In the slab of AgLaOS, the elements' potentials have shifted from the bulk's by amounts that differ by 0.60 eV, and their mean places its edges.", "AgLaOS's bare levels, and so the dipole, are those of its partly filled plane, and may be far from a real surface's. So may the line-up, where the crystals hardly bond.", "The joined cell has rearranged, moving an atom of S in AgLaOS by 3.0 Å, and another search could end elsewhere.", "Alone, the slab of AgLaOS has rearranged, moving an atom of Ag by 2.5 Å, much as in the joined cell. Its bare levels are that slab's, and the work is measured against it."]}, "run_times": ["structure search with the learned potential PET-MAD and D3 (164 atoms): 331 s on 16 vCPUs (AMD EPYC).", "r²SCAN+rVV10 potentials and edges of a bulk crystal in our DFT code, 2 runs (2 to 8 atoms): 4 to 13 s each on 16 vCPUs (AMD EPYC, Intel Xeon).", "HSE06 band edges of a bulk crystal in our DFT code, 2 runs (2 to 8 atoms): 5 to 17 s each on 16 vCPUs (AMD EPYC, Intel Xeon).", "r²SCAN+rVV10 relaxation of a slab in our DFT code, 3 runs (64 to 164 atoms): 54 to 469 s each on 16 vCPUs (AMD EPYC, Intel Xeon).", "r²SCAN+rVV10 single point of a slab in our DFT code, 3 runs (64 to 164 atoms): 66 to 511 s each on 16 vCPUs (AMD EPYC)."]}